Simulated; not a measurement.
{"formula": "Ca5Ir19Si12", "space_group": "P-62m", "property": "plasma frequency and Fermi velocity", "method": {"name": "r²SCAN", "program": "The DFT code and BoltzTraP2 26.3.1", "known_error": "In our tests on 28 metals, its plasma frequencies missed the measured ones by 13% in the median and were mostly too high, most of all in the magnets Fe and FeSn, at 1.7 and 2.6 times the measured."}, "notes": ["BoltzTraP2 interpolated the bands from 272 irreducible k-points. The sums over the Fermi surface are at 300 K, without spin–orbit coupling. The plasma frequency is Drude's, unscreened. All electrons are taken to have one mean free path λ, which isn't calculated. Correlations that make electrons heavier are left out."], "values": {"plasma_frequency_eV": 2.37, "rms_fermi_velocity_1e5_m_per_s": 3.41, "resistivity_times_mean_free_path_1e-16_ohm_m2": 31.8, "lowest_plasma_frequency_eV": 1.87, "highest_plasma_frequency_eV": 3.15, "resistivity_times_mean_free_path_along_best_axis_1e-16_ohm_m2": 18.7, "resistivity_times_mean_free_path_along_worst_axis_1e-16_ohm_m2": 49.0}, "structure": {"cell": {"a": 12.729, "c": 3.99}, "sites": [["Ca", "2c", "1/3", "2/3", 0], ["Ca", "3g", 0.182, 0, 0.5], ["Ir", "1a", 0, 0, 0], ["Ir", "3f", 0.5536, 0, 0], ["Ir", "3g", 0.7172, 0, 0.5], ["Ir", "6j", 0.1845, 0.8058, 0], ["Ir", "6k", 0.1259, 0.4876, 0.5], ["Si", "3f", 0.3704, 0, 0], ["Si", "3f", 0.817, 0, 0], ["Si", "6k", 0.1673, 0.6885, 0.5]], "relaxed_in": "r²SCAN", "starting_structure": "a guess, made by putting other elements into another crystal's structure, and relaxing or resizing it with learned potentials"}, "ground_state": {"method": "r²SCAN", "program": "dft", "energy_above_hull_meV_per_atom": 0, "magnetic_order": "none"}, "notes_on_the_results": {"notes": ["The plasma frequency is 1.87 eV in the ab plane and 3.15 along c, with a root mean square of 2.37. On their own k-mesh, these sums have 0.29 states per eV and atom at the Fermi level.", "The resistivity times λ is 49.0 × 10⁻¹⁶ Ω m² in the ab plane and 18.7 along c, with a harmonic mean of 31.8."]}, "run_times": {"this_property": ["r²SCAN single point with band energies, 7 runs (36 atoms, 90 k-points): from 34 s (bands at 28 k-points) to 7.0 min (bands at 320 k-points) on 16 vCPUs, summing to 25 min.", "BoltzTraP2, band interpolation and Boltzmann transport, 4 runs (36 atoms): from 3 s (10 bands, 28 irreducible k-points) to 4 s (12 bands, 272 irreducible k-points) on 4 vCPUs, summing to 13 s.", "Together these used 6.6 vCPU-hours."]}}